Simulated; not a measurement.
{"formula": "Ba2ReH7", "space_group": "Fmm2", "property": "Bader charges", "method": {"name": "r²SCAN, with Bader's analysis of the density", "program": "our DFT code", "known_error": "In our tests on over 100 crystals, our DFT code's and VASP's mean charges of an element differed by 0.01 e in the median, and by about 0.3 e at most, in perchlorates, where our DFT code's match a calculation with all the electrons."}, "notes": ["Sites are numbered by element in the order of the structure's list, and are given only where an element's atoms differ by 0.05 e or more.", "A Bader charge is not an oxidation state: in a salt it's usually smaller, and in an alloy it also counts how the atoms share the space.", "Our own script averages the atoms' charges, and gives any maximum of the density on a bond between two like atoms of a non-metal or metalloid to those atoms.", "The values leave out spin–orbit coupling.", "The remaining notes are on the crystal's structure and ground state.", "The gap in r²SCAN is typically 20 to 30% too narrow, by our tests.", "With spin–orbit coupling a gap in r²SCAN is usually too narrow, so it needn't be nearer the real one than the gap without."], "values": {"mean_charges_e": {"Ba": 1.46, "Re": 0.6, "H": -0.5}, "charges_of_unlike_sites_e": {"H1": -0.52, "H2": -0.57, "H3": -0.44, "H4": -0.49}, "mean_basin_volumes_Å3": {"Ba": 27.7, "Re": 17.7, "H": 9.9}}, "structure": {"cell": {"a": 8.201, "b": 8.696, "c": 8.097}, "sites": [["Ba", "8b", 0.25, 0.25, 0], ["Re", "4a", 0, 0, 0.2461], ["H", "4a", 0, 0, 0.4663], ["H", "8c", 0, 0.2058, 0.2469], ["H", "8d", 0.1096, 0, 0.0698], ["H", "8d", 0.2085, 0, 0.2945]], "relaxed_in": "r²SCAN", "starting_structure": "a guess, made by putting other elements into another crystal's structure, and relaxing or resizing it with learned potentials"}, "ground_state": {"method": "r²SCAN", "program": "our DFT code", "energy_above_hull_meV_per_atom": 0, "magnetic_order": "none"}, "notes_on_the_results": {"notes": ["The remaining notes are on the crystal's structure and ground state.", "The crystal's relaxation began in space group Cm with 10 atoms in the primitive cell, and ended within 0.03 Å of the higher symmetry of space group Fmm2."]}, "run_times": {"this_property": ["Our DFT code, r²SCAN single point with Bader charges (10 atoms, 315 k-points): 35 s on 4 vCPUs (Intel Xeon)."]}}